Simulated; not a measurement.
{"formula": "NaBaBSe3", "space_group": "C2/m", "property": "band gap", "method": {"name": "HSE06, without phonons or spin–orbit coupling, but for the values that name the coupling", "program": "dft", "known_error": "In our tests on 150 semiconductors to which it gave 1 to 4 eV, HSE06 missed the measured gap by 0.3 eV on average, and was up to about 1 eV too narrow in ionic ones."}, "notes": ["HSE06's band edges were sought on its k-mesh, at points where the ground state's bands lie at or near their edges, and where its own levels pointed to a narrower gap. So a place that symmetry doesn't fix is usually taken from those bands, and is only rough.", "Coordinates of k are in the reciprocal axes of the conventional cell."], "structure": {"cell": {"a": 12.069, "b": 7.046, "c": 7.553, "beta": 104.93}, "sites": [["Na", "2a", 0, 0, 0], ["Na", "2c", 0, 0, 0.5], ["Ba", "4i", 0.3368, 0, 0.2757], ["B", "4i", 0.3324, 0, 0.7486], ["Se", "4i", 0.1931, 0, 0.8345], ["Se", "8j", 0.0994, 0.2635, 0.3016]], "relaxed_in": "r²SCAN+rVV10", "starting_structure": "a guess, made by putting other elements into another crystal's structure, and relaxing or resizing it with learned potentials"}, "values": {"band_gap_eV": 2.6, "gap_type": "indirect", "valence_top_at": "near k = (0.11, 0, −0.2)", "conduction_bottom_at": "zone-boundary point k = (1, 0, −0.5)", "least_direct_gap_eV": 2.84, "least_direct_gap_at": "near k = (0.29, 0, −0.43)", "band_gap_with_spin_orbit_eV": 2.6}, "ground_state": {"method": "r²SCAN+rVV10", "program": "dft", "energy_above_hull_meV_per_atom": 0, "band_gap_eV": 2.07, "magnetic_order": "none"}, "notes_on_the_results": {"notes": ["Spin–orbit coupling doesn't change the gap in r²SCAN on this structure, and so is taken not to change HSE06's."]}, "run_times": {"this_property": ["HSE06 single point with band energies (12 atoms, 36 k-points, bands at 4 k-points): 32 s on 16 vCPUs (Intel Xeon).", "r²SCAN single point, 2 runs (12 atoms): 9 s (36 k-points) and 10 s (135 k-points) on 4 vCPUs.", "r²SCAN single point with band energies (12 atoms, 36 k-points, bands at 76 k-points): 11 s on 16 vCPUs (Intel Xeon).", "r²SCAN single point with band energies, 2 runs (12 atoms, 36 k-points): 8 s (bands at 11 k-points) and 10 s (bands at 38 k-points) on 4 vCPUs.", "r²SCAN+SOC single point with band energies (12 atoms, 36 k-points, with a search for the band edges over many further k-points): 23 s on 16 vCPUs (Intel Xeon).", "Together these used 20 vCPU-minutes.", "Of these, the runs added for a study of the band edges with spin–orbit coupling (methods run: r²SCAN, r²SCAN+SOC) used 12 vCPU-minutes.", "A calculation may also rest on runs that weren't added for it."]}}